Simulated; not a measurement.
{"formula": "Fr4NaCl5", "space_group": "R-3m", "property": "Bader charges", "method": {"name": "r²SCAN+rVV10, with Bader's analysis of the density", "program": "our DFT code", "known_error": "In our tests on over 100 crystals, our DFT code's and VASP's mean charges of an element differed by 0.01 e in the median, and by about 0.3 e at most, in perchlorates, where our DFT code's match a calculation with all the electrons."}, "notes": ["A Bader charge is not an oxidation state: in a salt it's usually smaller, and in an alloy it also counts how the atoms share the space.", "Our own script averages the atoms' charges, and gives any maximum of the density on a bond between two like atoms of a non-metal or metalloid to those atoms.", "The values leave out spin–orbit coupling.", "The remaining notes are on the crystal's structure and ground state.", "Nearly all the compounds of Fr from which the hull is built are copies of like elements' compounds, so a missing competing phase is likelier than usual.", "The gap of a halide in r²SCAN+rVV10 is typically 25 to 35% too narrow, by our tests."], "structure": {"cell": {"a": 4.667, "c": 61.477}, "sites": [["Fr", "6c", 0, 0, 0.2028], ["Fr", "6c", 0, 0, 0.3915], ["Na", "3a", 0, 0, 0], ["Cl", "3b", 0, 0, 0.5], ["Cl", "6c", 0, 0, 0.0943], ["Cl", "6c", 0, 0, 0.3114]], "relaxed_in": "r²SCAN+rVV10", "starting_structure": "a guess, made by putting other elements into another crystal's structure, with its cell estimated from like compounds, by learned potentials and a fit to DFT's volumes"}, "values": {"mean_charges_e": {"Fr": 0.86, "Na": 0.9, "Cl": -0.87}, "mean_basin_volumes_Å3": {"Fr": 43.8, "Na": 11.1, "Cl": 38.7}}, "ground_state": {"method": "r²SCAN+rVV10", "program": "our DFT code", "energy_above_hull_meV_per_atom": 83, "magnetic_order": "none"}, "run_times": {"this_property": ["Our DFT code, r²SCAN+rVV10 single point with Bader charges (10 atoms, 121 k-points): 55 s on 4 vCPUs (Intel Xeon)."]}}